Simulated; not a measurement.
{"formula": "ZrV2Ru5B2", "space_group": "P4/mbm", "property": "magnetic ground state among collinear orders", "method": {"name": "r²SCAN", "program": "dft", "known_error": "On metals of V to Ni other than oxides and halides in our tests, it told rightly whether a magnet has a net moment or is an antiferromagnet in 82 of 96, made strong magnets' net moments 14% too large on average, and gave moments to 13 of 22 that have no magnetic order. Its competing phases and elements may have used any of our builds. Put on one zero, their energies agreed within 0.13 meV per atom in nine of ten, but about one magnetic run in fifty ended in another state."}, "notes": ["The moments are spins alone, and a site's is that within a sphere whose radius is about 0.4 of its atom's shortest bond.", "A label such as Ru2 counts that element's sites, in the structure's order.", "Plain r²SCAN's moments in the antiferromagnetic metals that we tested were about right where the measured ones are large, but 1 to 2 μB too high where those are about 2 μB or less. Plain r²SCAN also gives moments, small or large, to many metals that have no magnetic order."], "caution": "Some of these results are doubtful; see the notes after them.", "values": {"magnetic_order": "antiferromagnetic", "kind_of_order_is_decided_in_this_method": false, "net_moment_μB_per_formula_unit": 0.0, "site_moments_μB": {"V": [0.77, -0.77], "Ru2": [0.08, -0.08, 0.04, -0.04]}, "list_of_orders": [{"order": "the ground state's order (spins opposed in all of the V–V pairs at 4.66 Å, half at 4.85 Å and all at 6.86 Å)", "energy_meV_per_magnetic_atom": -8.8}, {"order": "spins opposed in half of the V–V pairs at 4.66 Å, half at 4.85 Å and half at 6.86 Å", "energy_meV_per_magnetic_atom": -6.0}, {"order": "spins opposed in none of the V–V pairs at 4.66 Å, all at 4.85 Å and none at 6.86 Å", "energy_meV_per_magnetic_atom": -6.0}, {"order": "spins opposed in all of the V–V pairs at 4.66 Å, half at 4.85 Å and none at 6.86 Å", "energy_meV_per_magnetic_atom": -4.1}, {"order": "parallel spins", "energy_meV_per_magnetic_atom": 0}]}, "structure": {"cell": {"a": 9.303, "c": 2.991}, "sites": [["Zr", "2a", 0, 0, 0], ["V", "4g", 0.1768, 0.6768, 0], ["Ru", "2c", 0, 0.5, 0.5], ["Ru", "8j", 0.076, 0.2199, 0.5], ["B", "4g", 0.3785, 0.8785, 0]], "relaxed_in": "r²SCAN", "starting_structure": "a guess, made by putting other elements into a known structure and scaling its cell"}, "ground_state": {"method": "r²SCAN", "program": "dft", "energy_above_hull_meV_per_atom": 228}, "notes_on_the_results": {"notes": ["By their coarse meshes of k-points, the list's energies can be several meV off.", "The magnetic order is undecided, since the lowest states are too close to rank with confidence. One of them has a net moment of 0.4 μB per formula unit, and the values are for another. Spins are parallel out to 2.99 Å, and opposed in all of the V–V pairs at 4.65 Å and in half at 4.85 Å. The spins form alternating (100) layers, 1.4 to 3.3 Å apart.", "This is the lowest state found from 12 collinear starts. The list's distances and energies, per V, are from rougher runs with fewer k-points, on the structure relaxed from parallel spins. With the two compared states relaxed and with the full k-points, this state lies 7.0 meV per V below parallel spins. The list leaves out further states, from −3.5 up."]}}